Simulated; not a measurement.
{"formula": "Nb4CP2", "space_group": "P-62m", "property": "orbital make-up of the electronic states", "method": {"name": "r²SCAN, with Löwdin's projections of the states", "program": "our DFT code", "known_error": "In our tests on 61 crystals, our DFT code and VASP agreed within 0.05 eV on a centre and 1 point on a share nine times in ten, but another choice of orbitals often changes a share by 10 to 60% of itself, and typically moves a centre by 0.1 eV, or by 0.3 for an early metal's d and 0.7 for a metal's p."}, "notes": ["Our DFT code projects the states on free atoms' orbitals, made orthogonal by Löwdin's method, and our own script averages over energy, so counts and shares are approximate.", "A shell's centre is the mean energy of the middle 80% of its filled states, over all its element's atoms, and its marks are the means around their 10% and 90% points. Its count includes its share of the bonds, so a formally empty shell has one too.", "Energies are from the Fermi level, and states are counted down to −17 eV. A shell may have gaps between its marks, so its centre is a mean and needn't be a level. Weight in a distant band can pull a mark far out, and the centre too.", "Densities of states are of both spins, and are converged to about 5%, except beside narrow peaks and in dips. Those at the Fermi level are averaged over about 0.1 eV, so beside a steep edge they take in its tail.", "The rest of the states lies in shells that aren't named, such as most elements' outer s, or in no orbital, as between the atoms. Most metals' empty p shells aren't projected on, so their neighbours' counts and shares take in part of that weight."], "structure": {"cell": {"a": 10.241, "c": 3.363}, "sites": [["Nb", "3f", 0.1839, 0, 0], ["Nb", "3f", 0.4673, 0, 0], ["Nb", "6k", 0.2077, 0.7553, 0.5], ["C", "3g", 0.3288, 0, 0.5], ["P", "1b", 0, 0, 0.5], ["P", "2c", "1/3", "2/3", 0], ["P", "3f", 0.7182, 0, 0]], "relaxed_in": "r²SCAN", "starting_structure": "a guess, made by putting other elements into another crystal's structure, and relaxing or resizing it with learned potentials"}, "values": {"filled_shells": {"Nb 4d": {"electrons_per_atom": 4.3, "centre_eV": -3.28, "lower_mark_eV": null, "upper_mark_eV": -0.8}, "C 2p": {"electrons_per_atom": 3.2, "centre_eV": -4.62, "lower_mark_eV": -6.0, "upper_mark_eV": -2.9}, "P 3p": {"electrons_per_atom": 3.5, "centre_eV": -4.74, "lower_mark_eV": -6.5, "upper_mark_eV": -2.6}}, "states_at_the_fermi_level_per_eV_per_atom": 0.51, "mean_states_per_eV_per_atom_in_ranges_from_the_fermi_level": {"−1.5 to 0 eV": 0.41, "−0.3 to 0 eV": 0.4, "0 to 0.3 eV": 0.47, "0 to 1.5 eV": 0.56}, "shares_at_the_fermi_level_percent": {"Nb 4d": 84, "P 3p": 6, "C 2p": 4, "the rest": 7}, "states_at_the_fermi_level_per_eV_per_atom_of_its_element": {"Nb 4d": 0.75, "C 2p": 0.13, "P 3p": 0.11}}, "ground_state": {"method": "r²SCAN", "program": "our DFT code", "energy_above_hull_meV_per_atom": 3, "magnetic_order": "none"}, "notes_on_the_results": {"notes": ["Part of Nb 4d lies far down, among the s bands, which pull its lower mark down to −8.0 eV, so that isn't given as a value.", "Within 1.5 eV of the Fermi level the density of states, per eV and atom and averaged over about 0.1 eV, is highest (0.72) at the lower end of that range. Within 1.5 eV of the Fermi level it is lowest (0.25) at −0.80 eV."]}, "run_times": {"this_property": ["Our DFT code, r²SCAN single point with density of states (21 atoms, 176 k-points, 1,280-point k-mesh for the density of states): 53 s on 16 vCPUs (AMD EPYC)."]}}